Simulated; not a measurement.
{"formula": "Sc4IrGe8", "space_group": "Pmm2", "property": "orbital make-up of the electronic states", "method": {"name": "r²SCAN, with Löwdin's projections of the states", "program": "our DFT code", "known_error": "In our tests on 61 crystals, our DFT code and VASP agreed within 0.05 eV on a centre and 1 point on a share nine times in ten, but another choice of orbitals often changes a share by 10 to 60% of itself, and typically moves a centre by 0.1 eV, or by 0.3 for an early metal's d and 0.7 for a metal's p."}, "notes": ["Our DFT code projects the states on free atoms' orbitals, made orthogonal by Löwdin's method, and our own script averages over energy, so counts and shares are approximate.", "A shell's centre is the mean energy of the middle 80% of its filled states, over all its element's atoms, and its marks are the means around their 10% and 90% points. Its count includes its share of the bonds, so a formally empty shell has one too.", "Energies are from the Fermi level, and states are counted down to −12 eV, or −17 for Sc 3d, Ge 4s and Ge 4p. A shell may have gaps between its marks, so its centre is a mean and needn't be a level. Weight in a distant band can pull a mark far out, and the centre too.", "Densities of states are of both spins, and are converged to about 5%, except beside narrow peaks and in dips. Those at the Fermi level are averaged over about 0.1 eV, so beside a steep edge they take in its tail.", "The rest of the states lies in shells that aren't named, such as most elements' outer s, or in no orbital, as between the atoms. Most metals' empty p shells aren't projected on, so their neighbours' counts and shares take in part of that weight.", "The d shell of Sc is wide enough to take in part of the neighbours' states, so its weight in the filled states and at the Fermi level can be too high.", "These states are calculated without spin–orbit coupling, which would split Ir 5d."], "values": {"filled_shells": {"Sc 3d": {"electrons_per_atom": 1.9, "centre_eV": -2.06, "lower_mark_eV": -6.9, "upper_mark_eV": -0.3}, "Ir 5d": {"electrons_per_atom": 8.1, "centre_eV": -3.39, "lower_mark_eV": -6.1, "upper_mark_eV": -1.0}, "Ge 4s": {"electrons_per_atom": 1.4, "centre_eV": -8.64, "lower_mark_eV": -11.5, "upper_mark_eV": -3.4}, "Ge 4p": {"electrons_per_atom": 2.8, "centre_eV": -3.39, "lower_mark_eV": -8.3, "upper_mark_eV": -0.8}}, "states_at_the_fermi_level_per_eV_per_atom": 0.36, "mean_states_per_eV_per_atom_in_ranges_from_the_fermi_level": {"−1.5 to 0 eV": 0.53, "−0.3 to 0 eV": 0.42, "0 to 0.3 eV": 0.34, "0 to 1.5 eV": 0.35}, "shares_at_the_fermi_level_percent": {"Ge 4p": 41, "Sc 3d": 40, "Ir 5d": 10, "Ge 4s": 5, "the rest": 4}, "states_at_the_fermi_level_per_eV_per_atom_of_its_element": {"Sc 3d": 0.47, "Ir 5d": 0.49, "Ge 4s": 0.029, "Ge 4p": 0.24}}, "structure": {"cell": {"a": 3.86, "b": 3.941, "c": 15.659}, "sites": [["Sc", "1a", 0, 0, 0], ["Sc", "1b", 0, 0.5, 0.482], ["Sc", "1c", 0.5, 0, 0.2016], ["Sc", "1d", 0.5, 0.5, 0.6924], ["Ir", "1a", 0, 0, 0.7755], ["Ge", "1a", 0, 0, 0.3424], ["Ge", "1a", 0, 0, 0.624], ["Ge", "1b", 0, 0.5, 0.1588], ["Ge", "1b", 0, 0.5, 0.8685], ["Ge", "1c", 0.5, 0, 0.5203], ["Ge", "1c", 0.5, 0, 0.8711], ["Ge", "1d", 0.5, 0.5, 0.0522], ["Ge", "1d", 0.5, 0.5, 0.3393]], "relaxed_in": "r²SCAN", "starting_structure": "a guess, made by putting other elements into a known structure and scaling its cell"}, "ground_state": {"method": "r²SCAN", "program": "our DFT code", "energy_above_hull_meV_per_atom": 109, "magnetic_order": "none"}, "notes_on_the_results": {"notes": ["Within 1.5 eV of the Fermi level the density of states, per eV and atom and averaged over about 0.1 eV, is highest (0.62) at −0.60 eV. Within 1.5 eV of the Fermi level it is lowest (0.23) at +1.10 eV."]}, "run_times": {"this_property": ["Our DFT code, r²SCAN single point with density of states (13 atoms, 243 k-points, 1,445-point k-mesh for the density of states): 58 s on 16 vCPUs (AMD EPYC)."]}}